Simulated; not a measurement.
{"series": "Pairs of Nb on a site of Zr with a defect on a site of O in monoclinic ZrO2, at the charge +1", "what_changes": "the partner", "about": "These values are gathered from the members' own records, and the series may have further members that aren't given here. A pair of members is compared in the methods that have both. The methods disagree on it if two put it in opposite orders, each by more than any stated margin, and it's otherwise too close to tell if one is within that margin. Signs are counted likewise. A percentage is null where the mean size is within the margin. Agreement between methods doesn't show that they're right.", "quantities": [{"quantity": "the relaxation volume with the Fermi level tied to the conduction band's edge, in Å³", "methods_and_checks": ["Plane-wave PAW DFT, from supercells' stresses, with each method on its own lattice. Against measurements, and as a share of their mean size, HSE06 missed the volumes of 12 dopants in Si, Ge, GaAs and diamond by 20% on average, the pressure shifts of 16 levels in Si, Ge, GaAs and InP by 19%, and the traceless dipoles of 6 defects in Si and diamond by 26%, with every clear sign right. Most of those levels' shifts are largely the band's own. No other host was checked, and so no oxide or nitride."], "members": [{"member": "Cl on a site of O", "HSE06": 1.5, "DD-r²SCAN": -1.0, "r²SCAN": -0.5}, {"member": "F on a site of O", "HSE06": -2.1, "DD-r²SCAN": -2.0, "r²SCAN": -2.2}, {"member": "a vacancy of O", "HSE06": -6.0, "DD-r²SCAN": -5.9, "r²SCAN": -5.7}], "agreement": {"margin": 0.7, "all methods": {"on_each_member's_sign": {"agree": 2, "disagree": 1}, "on_each_pair's_order": {"agree": 3, "disagree": 0}}, "DD-r²SCAN against HSE06": {"on_each_member's_sign": {"agree": 2, "disagree": 1}, "on_each_pair's_order": {"agree": 3, "disagree": 0}, "mean_difference": -0.767, "mean_absolute_difference_as_percent_of_the_mean_size": 28.1, "mean_absolute_difference_in_changes_between_members_as_percent_of_their_mean_size": 34.7}, "r²SCAN against HSE06": {"on_each_member's_sign": {"agree": 2, "disagree": 0, "too_close_to_tell": 1}, "on_each_pair's_order": {"agree": 3, "disagree": 0}, "mean_difference": -0.6, "mean_absolute_difference_as_percent_of_the_mean_size": 25.0, "mean_absolute_difference_in_changes_between_members_as_percent_of_their_mean_size": 30.7}}}]}